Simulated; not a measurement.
{"material": "Fm-3m TiN(100) on R-3m Al₄C₃(0001)", "family": "metals on semiconductors and insulators", "design": {"substrate": "Al4C3", "film": "TiN", "fit": 1}, "method": "One abrupt interface between two stoichiometric slabs in vacuum, at 0 K, with the film strained to the substrate. Indices are on the axes of each space group's standard setting. Each crystal was relaxed beforehand in r²SCAN+rVV10 in VASP. The learned potential PET-MAD ranked its faces and endings, and with D3 chose the arrangement, and but for magnetic metals and some other magnets set the film's thinning and inner displacements and each slab's far face, which DFT holds as they are. r²SCAN+rVV10 in our DFT code (PAW, 480 eV, dipole correction) relaxed up to 6 Å on each side of the interface, and the same atoms of each slab alone, for up to three pairs of endings. The values are those of the pair with the highest work of separation less the cost of its two cuts, which is the potential's less what the bare slabs gain in DFT. Band edges are those of the unstrained bulk crystals in HSE06, plus any spin–orbit shift from r²SCAN in VASP, lined up by the atoms' potentials in each slab's middle, and followed to the interface along any field there.", "check_against_measurements": {"summary": "The barriers were compared with published measurements on 249 pairs, whatever face was measured and with a pair's two barriers related by its measured gap, and were 0.45 eV off for electrons and 0.53 for holes (root mean square), with the largest misses on wide gaps. Their differences between two substrates under one metal beat predicting none, though for electrons only narrowly without the gaps of over 5 eV, but those between two metals on one substrate didn't: they were 0.44 eV off against 0.38, though 70% of those measured at 0.2 eV or more had the right sign. The works were compared with those of 62 pairs, mostly from liquid drops on ceramics or glass and then raised by 28% (the median by which the solid metals' calculated surface energies exceed their liquids' measured surface tensions), and were 0.76 J/m² too high on average, most of all on nitrides, SiC and diamond, and their differences were worse than predicting none (1.04 against 0.54 J/m²). The dipole is unchecked. Where two metals' barriers were calculated to differ by 0.65 eV or more, the measured difference was typically a third of that, so a ranking of metals is the calculation's, and may not hold in real contacts. The 25 electron barriers that were calculated at 0.6 eV or less, with 1.5 eV or more for holes, were 0.5 eV too low on average. About a fifth of the library was added after this comparison: most of its magnets, ordered alloys and semimetals, every crystal of over 24 atoms, and those with Pr, Nd or a noble gas. Eleven electron barriers with those metals, seven of them Cr's, were then 0.77 eV off, or 0.43 without Cr on BN, which was 2.2 eV too low. Three more were stopped unfinished.", "properties": {"electron barrier": {"bar": "missed, with an error in a change of substrate of 0.63 eV, against a bar of 0.40 and 1.31 for predicting no change", "least_change_taken_as_resolved": "0.65 eV"}, "hole barrier": {"bar": "missed, with an error in a change of substrate of 0.80 eV, against a bar of 0.40 and 1.71 for predicting no change", "least_change_taken_as_resolved": "0.8 eV"}}, "failed": {"a barrier's change between two metals on one substrate": "an error of 0.44 eV, against a bar of 0.40 and 0.38 for predicting no change", "work of separation": "an error in a change of 1.04 J/m², against a bar of 0.45 and 0.54 for predicting no change"}}, "known_limit": "Against measurements of liquid metals on crystals with a gap, this method's works of separation did worse than predicting no change. They are those of ideal, clean faces, and can be many times the measured ones, above all on diamond, SiC and nitrides. Our DFT code often warns that a k-mesh, which is shifted off Γ, lacks the crystal's symmetry. For 107 bulk crystals with that warning, the HSE06 gaps were within 0.1 eV of VASP's. Its effect on the slabs is untested.", "warnings": ["Nothing tests how far the two crystals would react in time, or whether this interface could be grown. Other faces, endings or oxygen contents can give very different values."], "substrate": {"formula": "Al4C3", "space_group": "R-3m", "lattice_lengths_A": [3.33, 3.33, 24.898], "face": "(0001)", "cells_in_the_ending": 1, "outer_planes_before_relaxing": "Al, C at 0.3 Å, Al at 2.2 Å", "on_the_relaxed_bare_face": "each element's outermost atom lies at a depth of 0.0 Å for Al and 0.2 Å for C", "hse06_gap_eV": 2.14, "r2scan_rvv10_gap_without_spin_orbit_coupling_eV": 1.67, "spin_orbit_coupling_included": false, "bare_ionisation_energy_eV": 4.65, "bare_electron_affinity_eV": 2.51}, "film": {"formula": "TiN", "space_group": "Fm-3m", "lattice_lengths_A": [4.233, 4.233, 4.233], "face": "(100)", "cells_in_the_ending": 1, "outer_planes_before_relaxing": "TiN, TiN at 2.1 Å", "on_the_relaxed_bare_face": "each element's outermost atom lies at a depth of 0.0 Å for N and 0.2 Å for Ti", "note": "The lattice lengths are the unstrained crystal's, and the bare levels the strained film's.", "bare_work_function_eV": 2.8}, "fit": "8 cells of TiN(100) on 7 of Al₄C₃(0001), with [01-1] along [10-10], in 67.2 Å² and 243 atoms; the film is strained by −2.6% and −3.6% in the plane and +1.2% along its normal", "values": {"electron_barrier_eV": 0.52, "hole_barrier_eV": 1.63, "work_of_separation_J_per_m2": 1.34, "shortest_distance_across_A": 2.06, "interface_dipole_eV": -0.22}, "standard_errors": {}, "definitions": {"electron_barrier_eV": "The substrate's conduction edge less the Fermi level.", "hole_barrier_eV": "The Fermi level less the substrate's valence edge.", "work_of_separation_J_per_m2": "The energy to part the interface into two relaxed slabs, with the film still strained.", "shortest_distance_across_A": "The shortest distance between an atom of the substrate and one of the film.", "interface_dipole_eV": "How far joining raises the film's levels against the substrate's, from where a common vacuum level puts them."}, "search": ["the learned potential PET-MAD, with D3's dispersion, relaxed 32 placings, and has a work of separation of 1.32 J/m² for this one", "Al₄C₃ ends, before relaxing and in one cell of its face, in Al, C at 0.3 Å, Al at 2.2 Å", "TiN ends, before relaxing and in one cell of its face, in TiN, TiN at 2.1 Å"], "other_endings": [], "bonding": "shortest distance across 2.06 Å (N–Al, the film's atom first); contacts within 1.17 times their covalent radii and 0.7 Å of both atoms' shortest: N–Al 4.5 per nm² at 2.06–2.11 Å, Ti–C 5.9 per nm² at 2.51–2.66 Å, Ti–Al 11.9 per nm² at 2.80–2.93 Å", "structure": {"cell_A": [[0.0, 5.768, 0.0], [-11.656, -2.884, 0.0], [0.0, 0.0, 50.4]], "symbols": "Al C Al C Al C Al Al C Al C Al C Al Al C Al C Al C Al Al C Al C Al C Al Al C Al C Al C Al Al C Al C Al C Al Al C Al C Al C Al Al C Al C Al C Al Al C Al C Al C Al Al C Al C Al C Al Al C Al C Al C Al Al C Al C Al C Al Al C Al C Al C Al Al C Al C Al C Al Al C Al C Al C Al Al C Al C Al C Al Al C Al C Al C Al Al C Al C Al C Al Al C Al C Al C Al Al C Al C Al C Al Al C Al C Al C Al Ti N Ti N Ti N Ti N Ti N Ti N Ti N Ti N Ti N Ti N Ti N Ti N Ti N Ti N Ti N Ti N Ti N Ti N Ti N Ti N Ti N Ti N Ti N Ti N Ti N Ti N Ti N Ti N Ti N Ti N Ti N Ti N Ti N Ti N Ti N Ti N Ti N Ti N Ti N Ti N Ti N Ti N Ti N Ti N Ti N Ti N Ti N Ti N", "substrate_atoms": 147, "positions_from_the_learned_potential_A": [[-9.99, 1.92, 7.21], [-9.99, -0.01, 7.45], [-9.99, -0.0, 9.39], [-9.99, 1.92, 10.4], [-8.32, 0.96, 11.38], [-8.33, 0.96, 13.29], [-9.99, 1.92, 13.63], [-8.33, 0.96, 15.45], [-9.99, 1.92, 15.78], [-9.99, 1.92, 17.7], [-8.33, 0.96, 18.69], [-8.33, 2.88, 19.68], [-8.33, 2.88, 21.59], [-8.33, 0.96, 21.93], [-6.66, 0.0, 23.75], [-8.33, 0.96, 24.08], [-8.33, 0.98, 25.99], [-10.01, 0.01, 27.03], [-9.97, 1.97, 27.98], [-9.94, 1.93, 29.93], [-11.56, -2.82, 30.23], [-6.66, 1.92, 7.21], [-6.66, -0.01, 7.45], [-6.66, -0.0, 9.39], [-6.66, 1.92, 10.4], [-4.99, 0.96, 11.38], [-5.0, 0.96, 13.29], [-6.66, 1.92, 13.63], [-5.0, 0.96, 15.45], [-6.66, 1.92, 15.78], [-6.66, 1.92, 17.7], [-5.0, 0.96, 18.69], [-5.0, 2.88, 19.68], [-5.0, 2.88, 21.59], [-5.0, 0.96, 21.93], [-3.33, 0.0, 23.75], [-5.0, 0.96, 24.08], [-5.01, 0.97, 25.99], [-6.65, 0.01, 27.03], [-6.68, 1.97, 27.98], [-6.7, 1.93, 29.94], [-8.32, 2.96, 30.25], [-8.33, -0.97, 7.21], [-8.33, 2.88, 7.45], [-8.32, 2.88, 9.39], [-8.33, -0.96, 10.4], [-6.66, 3.84, 11.38], [-6.66, 3.85, 13.29], [-8.33, -0.96, 13.63], [-6.66, 3.85, 15.45], [-8.33, -0.96, 15.78], [-8.33, -0.96, 17.7], [-6.66, 3.85, 18.69], [-6.66, -0.0, 19.68], [-6.66, -0.0, 21.59], [-6.66, 3.85, 21.93], [-5.0, 2.88, 23.75], [-6.66, 3.85, 24.08], [-6.64, 3.85, 25.98], [-8.33, 2.88, 26.97], [-8.33, -0.99, 27.9], [-8.33, -0.94, 29.81], [-10.03, 0.01, 29.91], [-3.33, 1.92, 7.21], [-3.33, -0.01, 7.45], [-3.33, -0.0, 9.39], [-3.33, 1.92, 10.4], [-1.66, 0.96, 11.38], [-1.67, 0.96, 13.29], [-3.33, 1.92, 13.63], [-1.67, 0.96, 15.45], [-3.33, 1.92, 15.78], [-3.33, 1.92, 17.7], [-1.67, 0.96, 18.69], [-1.67, 2.88, 19.68], [-1.67, 2.88, 21.59], [-1.67, 0.96, 21.93], [-0.0, 0.0, 23.75], [-1.67, 0.96, 24.08], [-1.7, 0.96, 25.98], [-3.31, 0.0, 27.0], [-3.39, 1.93, 27.98], [-3.43, 1.94, 29.91], [-5.08, 2.95, 30.24], [-5.0, -0.97, 7.21], [-5.0, 2.88, 7.45], [-4.99, 2.88, 9.39], [-5.0, -0.96, 10.4], [-3.33, 3.84, 11.38], [-3.33, 3.85, 13.29], [-5.0, -0.96, 13.63], [-3.33, 3.85, 15.45], [-5.0, -0.96, 15.78], [-5.0, -0.96, 17.7], [-3.33, 3.85, 18.69], [-3.33, -0.0, 19.68], [-3.33, -0.0, 21.59], [-3.33, 3.85, 21.93], [-1.67, 2.88, 23.75], [-3.33, 3.85, 24.08], [-3.3, 3.84, 25.98], [-5.01, 2.88, 26.98], [-4.91, -0.98, 27.94], [-4.91, -0.94, 29.86], [-6.63, 0.01, 29.9], [-0.0, 1.92, 7.21], [-0.0, 5.76, 7.45], [-11.65, 2.88, 9.39], [-0.0, 1.92, 10.4], [-9.99, -1.93, 11.38], [-9.99, -1.92, 13.29], [-0.0, 1.92, 13.63], [-9.99, -1.92, 15.45], [-11.66, -0.96, 15.78], [-11.66, -0.96, 17.7], [-9.99, -1.92, 18.69], [-9.99, -0.0, 19.68], [-9.99, -0.0, 21.59], [-9.99, -1.92, 21.93], [-8.33, 2.88, 23.75], [-9.99, -1.92, 24.08], [-10.02, -1.92, 25.98], [-11.64, 2.88, 26.98], [-0.09, 1.9, 27.94], [-0.08, 1.95, 29.87], [-1.78, 2.93, 30.13], [-1.67, 4.8, 7.21], [-1.67, 2.88, 7.45], [-1.66, 2.88, 9.39], [-1.67, 4.8, 10.4], [-11.66, 0.96, 11.38], [-0.0, 3.85, 13.29], [-1.67, 4.81, 13.63], [-0.0, 3.85, 15.45], [-1.67, 4.81, 15.78], [-1.67, 4.81, 17.7], [-0.0, 3.85, 18.69], [-0.0, 5.77, 19.68], [-0.0, 5.77, 21.59], [-0.0, 3.85, 21.93], [-9.99, 0.0, 23.75], [-11.66, 0.96, 24.08], [-11.64, 0.97, 25.99], [-1.69, 2.89, 27.0], [-1.6, 4.81, 27.98], [-1.56, 4.83, 29.91], [-3.21, 0.04, 30.11], [-5.39, 3.17, 42.97], [-3.93, 1.73, 43.19], [-3.94, 1.73, 40.93], [-5.39, 3.17, 40.96], [-5.39, 3.17, 38.84], [-3.93, 1.73, 38.8], [-3.94, 1.72, 36.65], [-5.39, 3.17, 36.69], [-5.39, 3.15, 34.53], [-3.93, 1.73, 34.54], [-3.87, 1.72, 32.44], [-5.37, 3.16, 32.32], [-5.39, 0.28, 42.97], [-3.93, 4.61, 43.19], [-3.94, 4.61, 40.93], [-5.39, 0.28, 40.96], [-5.39, 0.29, 38.84], [-3.93, 4.61, 38.8], [-3.94, 4.61, 36.65], [-5.39, 0.28, 36.71], [-5.4, 0.3, 34.57], [-3.94, 4.61, 34.56], [-4.0, 4.62, 32.52], [-5.4, 0.3, 32.45], [-8.31, 3.17, 42.97], [-6.85, 1.73, 43.19], [-6.85, 1.73, 40.93], [-8.31, 3.17, 40.96], [-8.3, 3.17, 38.84], [-6.85, 1.73, 38.8], [-6.85, 1.72, 36.66], [-8.31, 3.16, 36.69], [-8.31, 3.15, 34.53], [-6.85, 1.73, 34.52], [-6.82, 1.7, 32.37], [-8.31, 3.16, 32.32], [-8.31, 0.28, 42.97], [-6.85, -1.16, 43.19], [-6.85, -1.16, 40.93], [-8.31, 0.28, 40.96], [-8.3, 0.29, 38.84], [-6.85, -1.16, 38.8], [-6.85, -1.16, 36.65], [-8.31, 0.28, 36.71], [-8.31, 0.3, 34.57], [-6.85, -1.16, 34.57], [-6.87, -1.14, 32.56], [-8.3, 0.3, 32.45], [-11.22, -2.6, 42.97], [-9.76, 1.73, 43.19], [-9.76, 1.73, 40.93], [-11.22, -2.6, 40.96], [-11.22, -2.6, 38.84], [-9.76, 1.73, 38.8], [-9.76, 1.72, 36.65], [-11.22, -2.6, 36.69], [-11.22, -2.61, 34.53], [-9.76, 1.73, 34.52], [-9.8, 1.7, 32.38], [-11.24, -2.61, 32.33], [-11.22, 0.28, 42.97], [-9.76, -1.16, 43.19], [-9.76, -1.16, 40.93], [-11.22, 0.28, 40.96], [-11.22, 0.29, 38.84], [-9.76, -1.16, 38.8], [-9.76, -1.16, 36.65], [-11.22, 0.28, 36.71], [-11.22, 0.29, 34.57], [-9.76, -1.16, 34.57], [-9.73, -1.14, 32.56], [-11.21, 0.3, 32.45], [-2.48, 0.28, 42.97], [-1.02, 4.61, 43.19], [-1.02, 4.61, 40.93], [-2.48, 0.28, 40.96], [-2.48, 0.29, 38.84], [-1.02, 4.61, 38.8], [-1.02, 4.61, 36.65], [-2.48, 0.28, 36.7], [-2.49, 0.28, 34.54], [-1.03, 4.61, 34.54], [-1.09, 4.61, 32.45], [-2.51, 0.28, 32.37], [-2.48, 3.17, 42.97], [-1.02, 1.73, 43.19], [-1.02, 1.73, 40.93], [-2.48, 3.17, 40.96], [-2.48, 3.17, 38.84], [-1.02, 1.73, 38.8], [-1.02, 1.73, 36.65], [-2.48, 3.17, 36.7], [-2.47, 3.17, 34.54], [-1.02, 1.72, 34.56], [-0.95, 1.74, 32.52], [-2.45, 3.16, 32.36]], "relaxed_positions_A": [[-9.99, 1.92, 7.21], [-9.99, -0.01, 7.45], [-9.99, -0.0, 9.39], [-9.99, 1.92, 10.4], [-8.32, 0.96, 11.38], [-8.33, 0.96, 13.29], [-9.99, 1.92, 13.63], [-8.33, 0.96, 15.45], [-9.99, 1.92, 15.78], [-9.99, 1.92, 17.7], [-8.33, 0.96, 18.69], [-8.33, 2.88, 19.68], [-8.33, 2.88, 21.59], [-8.33, 0.96, 21.93], [-6.66, 0.0, 23.75], [-8.33, 0.96, 24.08], [-8.33, 0.98, 26.0], [-10.0, 0.01, 27.0], [-9.97, 1.96, 28.01], [-9.94, 1.94, 29.95], [-11.56, -2.81, 30.29], [-6.66, 1.92, 7.21], [-6.66, -0.01, 7.45], [-6.66, -0.0, 9.39], [-6.66, 1.92, 10.4], [-4.99, 0.96, 11.38], [-5.0, 0.96, 13.29], [-6.66, 1.92, 13.63], [-5.0, 0.96, 15.45], [-6.66, 1.92, 15.78], [-6.66, 1.92, 17.7], [-5.0, 0.96, 18.69], [-5.0, 2.88, 19.68], [-5.0, 2.88, 21.59], [-5.0, 0.96, 21.93], [-3.33, 0.0, 23.75], [-5.0, 0.96, 24.08], [-5.01, 0.97, 26.0], [-6.65, 0.01, 27.0], [-6.68, 1.96, 28.01], [-6.7, 1.94, 29.95], [-8.32, 2.96, 30.3], [-8.33, -0.97, 7.21], [-8.33, 2.88, 7.45], [-8.32, 2.88, 9.39], [-8.33, -0.96, 10.4], [-6.66, 3.84, 11.38], [-6.66, 3.85, 13.29], [-8.33, -0.96, 13.63], [-6.66, 3.85, 15.45], [-8.33, -0.96, 15.78], [-8.33, -0.96, 17.7], [-6.66, 3.85, 18.69], [-6.66, 0.0, 19.68], [-6.66, 0.0, 21.59], [-6.66, 3.85, 21.93], [-5.0, 2.88, 23.75], [-6.66, 3.85, 24.08], [-6.64, 3.84, 25.99], [-8.33, 2.88, 26.97], [-8.33, -0.98, 27.94], [-8.33, -0.93, 29.85], [-10.05, 0.03, 30.05], [-3.33, 1.92, 7.21], [-3.33, -0.01, 7.45], [-3.33, -0.0, 9.39], [-3.33, 1.92, 10.4], [-1.66, 0.96, 11.38], [-1.67, 0.96, 13.29], [-3.33, 1.92, 13.63], [-1.67, 0.96, 15.45], [-3.33, 1.92, 15.78], [-3.33, 1.92, 17.7], [-1.67, 0.96, 18.69], [-1.67, 2.88, 19.68], [-1.67, 2.88, 21.59], [-1.67, 0.96, 21.93], [0.0, 0.0, 23.75], [-1.67, 0.96, 24.08], [-1.69, 0.96, 25.99], [-3.31, 0.0, 26.98], [-3.39, 1.93, 28.0], [-3.44, 1.95, 29.92], [-5.08, 2.96, 30.29], [-5.0, -0.97, 7.21], [-5.0, 2.88, 7.45], [-4.99, 2.88, 9.39], [-5.0, -0.96, 10.4], [-3.33, 3.84, 11.38], [-3.33, 3.85, 13.29], [-5.0, -0.96, 13.63], [-3.33, 3.85, 15.45], [-5.0, -0.96, 15.78], [-5.0, -0.96, 17.7], [-3.33, 3.85, 18.69], [-3.33, 0.0, 19.68], [-3.33, 0.0, 21.59], [-3.33, 3.85, 21.93], [-1.67, 2.88, 23.75], [-3.33, 3.85, 24.08], [-3.3, 3.84, 25.99], [-5.01, 2.88, 26.98], [-4.93, -0.97, 27.97], [-4.9, -0.93, 29.88], [-6.62, 0.02, 30.04], [-0.0, 1.92, 7.21], [-0.0, 5.76, 7.45], [-11.65, 2.88, 9.39], [0.0, 1.92, 10.4], [-9.99, -1.93, 11.38], [-9.99, -1.92, 13.29], [0.0, 1.92, 13.63], [-9.99, -1.92, 15.45], [-11.66, -0.96, 15.78], [-11.66, -0.96, 17.7], [-9.99, -1.92, 18.69], [-9.99, 0.0, 19.68], [-9.99, 0.0, 21.59], [-9.99, -1.92, 21.93], [-8.33, 2.88, 23.75], [-9.99, -1.92, 24.08], [-10.01, -1.92, 25.99], [-11.64, 2.88, 26.98], [-0.07, 1.91, 27.97], [-0.1, 1.96, 29.89], [-1.79, 2.95, 30.2], [-1.67, 4.8, 7.21], [-1.67, 2.88, 7.45], [-1.66, 2.88, 9.39], [-1.67, 4.8, 10.4], [-11.66, 0.96, 11.38], [0.0, 3.85, 13.29], [-1.67, 4.81, 13.63], [0.0, 3.85, 15.45], [-1.67, 4.81, 15.78], [-1.67, 4.81, 17.7], [0.0, 3.85, 18.69], [0.0, 5.77, 19.68], [0.0, 5.77, 21.59], [0.0, 3.85, 21.93], [-9.99, 0.0, 23.75], [-11.66, 0.96, 24.08], [-11.64, 0.97, 26.0], [-1.69, 2.89, 26.98], [-1.6, 4.81, 28.0], [-1.56, 4.84, 29.92], [-3.21, 0.06, 30.19], [-5.39, 3.15, 43.02], [-3.93, 1.71, 43.24], [-3.94, 1.71, 40.99], [-5.39, 3.15, 41.01], [-5.39, 3.16, 38.89], [-3.93, 1.71, 38.86], [-3.93, 1.72, 36.7], [-5.39, 3.16, 36.75], [-5.39, 3.14, 34.6], [-3.93, 1.71, 34.59], [-3.88, 1.71, 32.51], [-5.37, 3.14, 32.36], [-5.39, 0.27, 43.02], [-3.93, 4.6, 43.24], [-3.94, 4.6, 40.99], [-5.39, 0.27, 41.01], [-5.39, 0.27, 38.89], [-3.93, 4.6, 38.86], [-3.94, 4.6, 36.69], [-5.39, 0.27, 36.76], [-5.4, 0.28, 34.6], [-3.94, 4.6, 34.6], [-3.99, 4.6, 32.58], [-5.4, 0.28, 32.49], [-8.31, 3.15, 43.02], [-6.85, 1.71, 43.24], [-6.85, 1.71, 40.99], [-8.31, 3.15, 41.01], [-8.31, 3.16, 38.89], [-6.85, 1.71, 38.86], [-6.85, 1.72, 36.71], [-8.3, 3.16, 36.75], [-8.3, 3.14, 34.61], [-6.85, 1.71, 34.58], [-6.83, 1.68, 32.44], [-8.31, 3.14, 32.36], [-8.31, 0.27, 43.02], [-6.85, -1.17, 43.24], [-6.85, -1.17, 40.99], [-8.31, 0.27, 41.01], [-8.31, 0.27, 38.89], [-6.85, -1.17, 38.86], [-6.85, -1.17, 36.69], [-8.31, 0.27, 36.76], [-8.31, 0.29, 34.61], [-6.85, -1.17, 34.61], [-6.87, -1.17, 32.61], [-8.31, 0.28, 32.51], [-11.22, -2.61, 43.02], [-9.76, 1.71, 43.24], [-9.77, 1.71, 40.99], [-11.22, -2.61, 41.01], [-11.22, -2.61, 38.89], [-9.76, 1.71, 38.86], [-9.76, 1.72, 36.71], [-11.22, -2.61, 36.75], [-11.22, -2.63, 34.6], [-9.76, 1.71, 34.58], [-9.78, 1.69, 32.45], [-11.24, -2.63, 32.36], [-11.22, 0.27, 43.02], [-9.76, -1.17, 43.24], [-9.77, -1.17, 40.99], [-11.22, 0.27, 41.01], [-11.22, 0.27, 38.89], [-9.76, -1.17, 38.86], [-9.76, -1.17, 36.69], [-11.22, 0.27, 36.76], [-11.21, 0.28, 34.6], [-9.76, -1.17, 34.61], [-9.74, -1.17, 32.61], [-11.21, 0.28, 32.49], [-2.48, 0.27, 43.02], [-1.02, 4.6, 43.24], [-1.02, 4.6, 40.99], [-2.48, 0.27, 41.01], [-2.48, 0.27, 38.89], [-1.02, 4.6, 38.86], [-1.02, 4.6, 36.7], [-2.48, 0.27, 36.75], [-2.49, 0.27, 34.59], [-1.02, 4.59, 34.59], [-1.07, 4.59, 32.52], [-2.51, 0.26, 32.41], [-2.48, 3.15, 43.02], [-1.02, 1.71, 43.24], [-1.02, 1.71, 40.99], [-2.48, 3.15, 41.01], [-2.48, 3.16, 38.89], [-1.02, 1.71, 38.86], [-1.02, 1.71, 36.69], [-2.48, 3.16, 36.75], [-2.47, 3.15, 34.59], [-1.02, 1.71, 34.6], [-0.96, 1.72, 32.58], [-2.44, 3.15, 32.4]], "largest_force_eV_per_A": 0.074}, "run_times": ["structure search with the learned potential PET-MAD and D3 (243 atoms): 373 s on 16 vCPUs (Intel Xeon).", "r²SCAN+rVV10 potentials and edges of a bulk crystal in our DFT code (7 atoms): 5 s on 16 vCPUs (AMD EPYC).", "HSE06 band edges of a bulk crystal in our DFT code (7 atoms): 17 s on 16 vCPUs (AMD EPYC).", "r²SCAN+rVV10 relaxation of a slab in our DFT code, 3 runs (96 to 243 atoms): 92 to 608 s each on 16 vCPUs (AMD EPYC).", "r²SCAN+rVV10 single point of a slab in our DFT code (243 atoms): 247 s on 60 vCPUs (AMD EPYC).", "r²SCAN+rVV10 single point of a slab in our DFT code, 2 runs (96 to 147 atoms): 109 to 113 s each on 16 vCPUs (AMD EPYC)."]}